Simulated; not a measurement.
{"material": "Pmn2₁ AgCu₂PS₄(110) on I-42d MgGeP₂(100)", "family": "junctions of semiconductors and insulators", "design": {"substrate": "MgGeP2", "film": "AgCu2PS4", "fit": 1}, "method": "One abrupt interface between two stoichiometric slabs in vacuum, at 0 K, with the film strained to the substrate. Indices are on the axes of each space group's standard setting. Each crystal was relaxed beforehand in r²SCAN+rVV10 in VASP. The learned potential PET-MAD ranked its faces and endings, and with D3 chose the arrangement, and but for magnetic metals and some other magnets set the film's thinning and inner displacements and each slab's far face, which DFT holds as they are. r²SCAN+rVV10 in our DFT code (PAW, 480 eV, dipole correction) relaxed up to 6 Å on each side of the interface, and the same atoms of each slab alone, for up to three pairs of endings. The values are those of the pair with the highest work of separation less the cost of its two cuts, which is the potential's less what the bare slabs gain in DFT. Band edges are those of the unstrained bulk crystals in HSE06, plus any spin–orbit shift from r²SCAN in VASP, lined up by the atoms' potentials in each slab's middle, and followed to the interface along any field there.", "check_against_measurements": {"summary": "The valence offsets were compared with published measurements on 103 pairs, whatever face was measured, and the conduction offsets on 40, many of them derived from measured gaps. They were 0.91 and 0.93 eV off (root mean square). Half of the valence offsets were within 0.38 eV, but 19 missed by over 1 eV, and the worst by 3.9 eV. Sorted afterwards, those with a face that is said to be made neutral by a partly filled plane, or with a warning of a field, did no better than predicting no change, and those with a gap of over 6 eV were about 1.2 eV off. The work and the dipole are unchecked. About a fifth of the library was added after this comparison: most of its magnets, ordered alloys and semimetals, every crystal of over 24 atoms, and those with Pr, Nd or a noble gas.", "properties": {"valence offset": {"bar": "missed, with a mean error in a change of 0.92 eV, against a bar of 0.35 and 1.76 for predicting no change", "least_change_taken_as_resolved": "0.95 eV"}, "conduction offset": {"bar": "missed, with a mean error in a change of 0.70 eV, against a bar of 0.35 and 1.42 for predicting no change", "least_change_taken_as_resolved": "0.95 eV"}}}, "warnings": ["Nothing tests how far the two crystals would react in time, or whether this interface could be grown. Other faces, endings or oxygen contents can give very different values."], "caution": "Some of these results are doubtful; see the notes after them.", "substrate": {"formula": "MgGeP2", "space_group": "I-42d", "lattice_lengths_A": [5.746, 5.746, 10.588], "face": "(100)", "cells_in_the_ending": 1, "outer_planes_before_relaxing": "P₂, Mg₂Ge₂ at 1.4 Å, P₃ at 2.8 Å (the cut goes through a plane of P₄, and leaves it partly filled, with P₂)", "on_the_relaxed_bare_face": "each element's outermost atom lies at a depth of 0.0 Å for P, 1.4 Å for Ge and 1.6 Å for Mg", "hse06_gap_eV": 2.09, "r2scan_rvv10_gap_without_spin_orbit_coupling_eV": 1.67, "spin_orbit_coupling_included": true, "bare_ionisation_energy_eV": 5.74, "bare_electron_affinity_eV": 3.66}, "film": {"formula": "AgCu2PS4", "space_group": "Pmn2_1", "lattice_lengths_A": [7.581, 6.244, 6.148], "face": "(110)", "cells_in_the_ending": 1, "outer_planes_before_relaxing": "AgS, CuS at 0.4 Å, CuS at 1.2 Å, PS at 1.7 Å", "on_the_relaxed_bare_face": "each element's outermost atom lies at a depth of 0.0 Å for S, 0.6 Å for Ag, 1.0 Å for Cu and 1.6 Å for P", "note": "The lattice lengths are the unstrained crystal's, and the bare levels the strained film's.", "hse06_gap_eV": 2.49, "r2scan_rvv10_gap_without_spin_orbit_coupling_eV": 1.58, "spin_orbit_coupling_included": true, "bare_ionisation_energy_eV": 5.78, "bare_electron_affinity_eV": 3.29}, "fit": "2 cells of AgCu₂PS₄(110) on 2 of MgGeP₂(100), with [1-1-1] along [010], in 121.7 Å² and 240 atoms; the film is strained by +4.1% and −3.2% in the plane and −0.7% along its normal", "values": {"valence_offset_eV": -0.33, "conduction_offset_eV": 0.07, "work_of_separation_J_per_m2": 0.5, "shortest_distance_across_A": 2.14, "interface_dipole_eV": -0.3, "alignment": "between types I and II, as the two conduction edges are nearly level"}, "standard_errors": {"work_of_separation_J_per_m2": 0.06, "valence_offset_eV": 0.13, "conduction_offset_eV": 0.13, "interface_dipole_eV": 0.1, "shortest_distance_across_A": 0.01}, "definitions": {"valence_offset_eV": "The film's valence edge less the substrate's.", "conduction_offset_eV": "The film's conduction edge less the substrate's.", "work_of_separation_J_per_m2": "The energy to part the interface into two relaxed slabs, with the film still strained.", "shortest_distance_across_A": "The shortest distance between an atom of the substrate and one of the film.", "interface_dipole_eV": "How far joining raises the film's levels against the substrate's, from where a common vacuum level puts them.", "standard_errors": "Rough allowances for tied endings, a field in a slab, charge in r²SCAN's bands or a semimetal's gap on the k-mesh. They aren't statistical, and leave out the method's own error."}, "search": ["the learned potential PET-MAD, with D3's dispersion, relaxed 64 placings of 2 pairs of endings, and has a work of separation of 0.56 J/m² for this one", "MgGeP₂ ends, before relaxing and in one cell of its face, in P₂, Mg₂Ge₂ at 1.4 Å, P₃ at 2.8 Å (the cut goes through a plane of P₄, and leaves it partly filled, with P₂)", "AgCu₂PS₄ ends, before relaxing and in one cell of its face, in AgS, CuS at 0.4 Å, CuS at 1.2 Å, PS at 1.7 Å"], "other_endings": ["in the same DFT with MgGeP₂ ending in P₂, Mg₂Ge₂ at 1.6 Å, P₃ at 3.0 Å (the cut goes through a plane of P₃, and leaves it partly filled, with P₂), which ranks 0.00 J/m² behind: valence offset −0.08 eV, conduction offset +0.33 eV, dipole −0.50 eV and work of separation 0.63 J/m², with a bare ionisation energy of 6.20 eV for MgGeP₂ and S–P nearest across (its joined cell's furthest atom, of P, moved 2.58 Å; less sure, for states deep in a bare slab's gap and a rearranged joined cell)", "another pair of endings ties with the first, in this ranking or in the potential's alone, so its values could have come first"], "bonding": "shortest distance across 2.14 Å (S–P, the film's atom first); contacts within 1.17 times their covalent radii and 0.7 Å of both atoms' shortest: S–P 0.8 per nm² at 2.14 Å, Cu–P 2.5 per nm² at 2.20–2.22 Å, Cu–Ge 0.8 per nm² at 2.33 Å, S–Ge 0.8 per nm² at 2.47 Å, Ag–P 0.8 per nm² at 2.48 Å, S–Mg 0.8 per nm² at 2.61 Å, Ag–Mg 1.6 per nm² at 2.86–2.88 Å", "structure": {"cell_A": [[-11.491, 0.0, 0.0], [-5.746, -10.588, 0.0], [0.0, 0.0, 53.76]], "symbols": "P P Mg Mg Ge Ge P P P P Mg Mg Ge Ge P P P P Mg Mg Ge Ge P P P P Mg Mg Ge Ge P P P P Mg Mg Ge Ge P P P P Mg Mg Ge Ge P P P P Mg Mg Ge Ge P P P P Mg Mg Ge Ge P P P P Mg Mg Ge Ge P P P P Mg Mg Ge Ge P P P P Mg Mg Ge Ge P P P P Mg Mg Ge Ge P P P P Mg Mg Ge Ge P P P P Mg Mg Ge Ge P P Ag S Cu S Cu S P S S P S Cu S Cu S Ag Ag S Cu S Cu S P S S P S Cu S Cu S Ag Ag S Cu S Cu S P S S P S Cu S Cu S Ag Ag S Cu S Cu S P S S P S Cu S Cu S Ag Ag S Cu S Cu S P S S P S Cu S Cu S Ag Ag S Cu S Cu S P S S P S Cu S Cu S Ag Ag S Cu S Cu S P S S P S Cu S Cu S Ag Ag S Cu S Cu S P S S P S Cu S Cu S Ag", "substrate_atoms": 112, "positions_from_the_learned_potential_A": [[-7.59, -4.9, 7.43], [-9.25, -6.33, 7.61], [-6.23, -9.85, 9.28], [-8.32, -3.12, 9.06], [-5.71, -5.53, 8.92], [-8.16, -8.05, 8.87], [-6.99, -6.74, 10.42], [-9.76, -9.21, 10.22], [-10.33, -3.92, 10.23], [-7.19, -1.3, 10.44], [-8.64, -5.3, 11.73], [-5.58, -8.07, 11.89], [-2.91, -0.0, 11.74], [-5.74, -2.63, 11.77], [-10.06, -1.32, 13.03], [-7.01, -3.97, 13.21], [-7.36, -9.26, 13.21], [-10.06, -6.62, 13.38], [-5.75, -10.59, 14.64], [-8.62, -2.65, 14.64], [-5.75, -5.29, 14.64], [-8.62, -7.94, 14.64], [-7.18, -6.62, 15.91], [-9.88, -9.26, 16.08], [-10.23, -3.97, 16.08], [-7.18, -1.32, 16.25], [-8.62, -5.29, 17.52], [-5.75, -7.94, 17.52], [-8.62, -10.59, 17.52], [-5.75, -2.65, 17.52], [-10.06, -1.32, 18.78], [-7.01, -3.97, 18.95], [-7.36, -9.26, 18.95], [-10.06, -6.62, 19.13], [-5.75, -10.59, 20.39], [-8.62, -2.65, 20.39], [-5.75, -5.29, 20.39], [-8.62, -7.94, 20.39], [-7.18, -6.62, 21.65], [-9.88, -9.26, 21.82], [-10.23, -3.97, 21.82], [-7.11, -1.39, 21.93], [-8.69, -5.37, 23.29], [-5.73, -7.9, 23.26], [-2.9, -0.01, 23.3], [-5.72, -2.6, 23.33], [-10.01, -1.38, 24.41], [-7.01, -3.99, 24.68], [-7.24, -9.38, 24.73], [-10.09, -6.9, 24.89], [-11.45, -10.01, 26.34], [-9.0, -3.08, 25.95], [-11.47, -6.31, 26.68], [-8.66, -8.23, 26.13], [-7.36, -6.3, 26.99], [-11.46, -4.03, 26.43], [-13.34, -4.9, 7.43], [-3.51, -6.33, 7.61], [-11.97, -9.85, 9.28], [-2.57, -3.12, 9.06], [-11.46, -5.53, 8.92], [-13.9, -8.05, 8.87], [-12.74, -6.74, 10.42], [-15.51, -9.21, 10.22], [-4.59, -3.92, 10.23], [-1.44, -1.3, 10.44], [-2.9, -5.3, 11.73], [-11.32, -8.07, 11.89], [-8.65, -0.0, 11.74], [-11.49, -2.63, 11.77], [-4.31, -1.32, 13.03], [-12.75, -3.97, 13.21], [-13.1, -9.26, 13.21], [-4.31, -6.62, 13.38], [-11.49, -10.59, 14.64], [-2.87, -2.65, 14.64], [-11.49, -5.29, 14.64], [-14.36, -7.94, 14.64], [-12.93, -6.62, 15.91], [-15.63, -9.26, 16.08], [-4.48, -3.97, 16.08], [-1.44, -1.32, 16.25], [-2.87, -5.29, 17.52], [-11.49, -7.94, 17.52], [-14.36, -10.59, 17.52], [-11.49, -2.65, 17.52], [-4.31, -1.32, 18.78], [-12.75, -3.97, 18.95], [-13.1, -9.26, 18.95], [-4.31, -6.62, 19.13], [-11.49, -10.59, 20.39], [-2.87, -2.65, 20.39], [-11.49, -5.29, 20.39], [-14.36, -7.94, 20.39], [-12.93, -6.62, 21.65], [-15.63, -9.26, 21.82], [-4.48, -3.97, 21.82], [-1.5, -1.29, 21.96], [-14.29, -5.24, 23.28], [-11.6, -8.07, 23.24], [-8.58, -0.1, 23.11], [-11.54, -2.59, 23.18], [-4.38, -1.15, 24.72], [-12.8, -3.72, 24.73], [-13.21, -9.43, 24.63], [-4.17, -6.65, 24.8], [-16.7, -10.24, 25.95], [-2.77, -2.4, 26.29], [-5.49, -5.2, 25.99], [-14.73, -8.41, 26.06], [-12.87, -8.0, 27.44], [-4.44, -3.79, 27.42], [-6.5, -6.7, 45.77], [-8.03, -4.82, 46.33], [-6.76, -3.22, 45.43], [-6.94, -1.05, 45.96], [-9.87, -8.53, 44.43], [-10.63, -6.65, 45.31], [-9.38, -5.09, 44.81], [-10.53, -3.34, 44.73], [-13.43, -8.77, 44.36], [-6.87, -0.08, 44.16], [-13.48, -5.17, 43.71], [-12.11, -7.06, 43.62], [-8.42, -5.38, 42.99], [-7.06, -7.24, 43.02], [-7.81, -1.16, 42.62], [-6.76, -3.46, 42.61], [-10.1, -9.13, 41.57], [-11.36, -6.98, 41.49], [-9.84, -5.34, 41.17], [-10.56, -3.18, 41.17], [-4.53, -5.6, 40.54], [-5.44, -3.52, 40.35], [-12.78, -7.21, 39.99], [-13.87, -5.46, 39.85], [-8.29, -5.56, 39.53], [-10.33, -2.15, 39.38], [-8.31, -1.83, 39.06], [-7.13, -3.75, 38.8], [-11.84, -7.5, 38.18], [-10.49, -9.32, 38.16], [-11.21, -3.26, 37.86], [-10.2, -5.56, 37.84], [-4.97, -5.99, 36.8], [-6.23, -3.84, 36.71], [-13.32, -7.48, 36.39], [-14.04, -5.32, 36.38], [-8.01, -7.74, 35.76], [-8.92, -5.66, 35.56], [-7.65, -4.06, 35.2], [-8.73, -2.31, 35.06], [-11.77, -7.7, 34.74], [-13.81, -4.29, 34.6], [-11.79, -3.97, 34.28], [-10.61, -5.88, 34.01], [-6.7, -4.34, 33.39], [-5.27, -6.13, 33.47], [-3.19, -5.34, 33.03], [-13.84, -7.66, 33.31], [-8.43, -8.11, 32.04], [-9.7, -5.94, 31.93], [-8.27, -4.26, 31.66], [-8.79, -2.05, 31.57], [-11.49, -9.9, 30.88], [-12.35, -7.76, 31.07], [-11.2, -6.17, 30.51], [-12.22, -4.38, 30.26], [-6.59, -4.49, 30.17], [-8.53, -1.09, 29.75], [-6.56, -0.77, 29.26], [-5.5, -2.77, 29.04], [-10.14, -6.54, 28.72], [-9.45, -8.74, 28.24], [-9.53, -2.25, 28.32], [-8.44, -4.52, 28.37], [-9.37, -1.4, 45.77], [-16.65, -10.11, 46.33], [-15.38, -8.51, 45.43], [-4.07, -6.34, 45.96], [-12.74, -3.23, 44.43], [-2.01, -1.36, 45.31], [-6.51, -10.38, 44.81], [-7.65, -8.64, 44.73], [-4.81, -3.48, 44.36], [-4.0, -5.37, 44.16], [-10.61, -10.46, 43.71], [-3.49, -1.77, 43.62], [-11.29, -0.08, 42.99], [-9.93, -1.94, 43.02], [-4.94, -6.45, 42.62], [-15.38, -8.75, 42.61], [-12.97, -3.83, 41.57], [-2.74, -1.68, 41.49], [-1.22, -0.05, 41.17], [-7.68, -8.47, 41.17], [-7.4, -0.31, 40.54], [-14.06, -8.82, 40.35], [-4.16, -1.92, 39.99], [-5.25, -0.17, 39.85], [-11.16, -0.27, 39.53], [-7.46, -7.45, 39.38], [-5.44, -7.13, 39.06], [-15.75, -9.04, 38.8], [-3.22, -2.2, 38.18], [-13.36, -4.03, 38.16], [-8.34, -8.56, 37.86], [-1.58, -0.27, 37.84], [-7.85, -0.7, 36.8], [-14.85, -9.14, 36.71], [-4.7, -2.19, 36.39], [-5.42, -0.02, 36.38], [-10.88, -2.45, 35.76], [-0.3, -0.37, 35.56], [-16.27, -9.35, 35.2], [-5.86, -7.6, 35.06], [-3.15, -2.41, 34.74], [-10.94, -9.59, 34.6], [-8.92, -9.27, 34.28], [-1.99, -0.59, 34.01], [-15.32, -9.64, 33.39], [-8.15, -0.85, 33.44], [-6.06, -0.09, 33.03], [-5.12, -2.4, 33.16], [-11.23, -2.8, 32.04], [-1.11, -0.67, 31.84], [-5.25, -9.65, 31.53], [-5.98, -7.46, 31.72], [-2.87, -4.52, 30.93], [-3.82, -2.47, 30.75], [-2.55, -0.92, 30.34], [-9.34, -9.7, 30.22], [-15.16, -9.78, 29.88], [-5.67, -6.32, 30.04], [-3.74, -6.08, 29.51], [-13.9, -7.9, 29.42], [-1.61, -1.22, 28.44], [-11.87, -3.11, 28.4], [-6.7, -7.52, 28.62], [-5.82, -9.87, 28.65]], "relaxed_positions_A": [[-7.59, -4.9, 7.43], [-9.25, -6.33, 7.61], [-6.23, -9.85, 9.28], [-8.32, -3.12, 9.06], [-5.71, -5.53, 8.92], [-8.16, -8.05, 8.87], [-6.99, -6.74, 10.42], [-9.76, -9.21, 10.22], [-10.33, -3.92, 10.23], [-7.19, -1.3, 10.44], [-8.64, -5.3, 11.73], [-5.58, -8.07, 11.89], [-2.91, -0.0, 11.74], [-5.74, -2.63, 11.77], [-10.06, -1.32, 13.03], [-7.01, -3.97, 13.21], [-7.36, -9.26, 13.21], [-10.06, -6.62, 13.38], [-5.75, -10.59, 14.64], [-8.62, -2.65, 14.64], [-5.75, -5.29, 14.64], [-8.62, -7.94, 14.64], [-7.18, -6.62, 15.91], [-9.88, -9.26, 16.08], [-10.23, -3.97, 16.08], [-7.18, -1.32, 16.25], [-8.62, -5.29, 17.52], [-5.75, -7.94, 17.52], [-8.62, -10.59, 17.52], [-5.75, -2.65, 17.52], [-10.06, -1.32, 18.78], [-7.01, -3.97, 18.95], [-7.36, -9.26, 18.95], [-10.06, -6.62, 19.13], [-5.75, -10.59, 20.39], [-8.62, -2.65, 20.39], [-5.75, -5.29, 20.39], [-8.62, -7.94, 20.39], [-7.18, -6.62, 21.65], [-9.88, -9.26, 21.82], [-10.23, -3.97, 21.82], [-7.12, -1.4, 21.91], [-8.68, -5.37, 23.31], [-5.72, -7.88, 23.27], [-2.88, 0.0, 23.27], [-5.75, -2.61, 23.32], [-10.0, -1.37, 24.41], [-7.01, -3.99, 24.71], [-7.25, -9.37, 24.72], [-10.11, -6.92, 24.91], [-11.39, -9.9, 26.21], [-8.98, -3.03, 25.98], [-11.48, -6.3, 26.71], [-8.63, -8.19, 26.15], [-7.25, -6.31, 27.02], [-11.47, -4.01, 26.48], [-13.34, -4.9, 7.43], [-3.51, -6.33, 7.61], [-11.97, -9.85, 9.28], [-2.57, -3.12, 9.06], [-11.46, -5.53, 8.92], [-13.9, -8.05, 8.87], [-12.74, -6.74, 10.42], [-15.51, -9.21, 10.22], [-4.59, -3.92, 10.23], [-1.44, -1.3, 10.44], [-2.9, -5.3, 11.73], [-11.32, -8.07, 11.89], [-8.65, -0.0, 11.74], [-11.49, -2.63, 11.77], [-4.31, -1.32, 13.03], [-12.75, -3.97, 13.21], [-13.1, -9.26, 13.21], [-4.31, -6.62, 13.38], [-11.49, -10.59, 14.64], [-2.87, -2.65, 14.64], [-11.49, -5.29, 14.64], [-14.36, -7.94, 14.64], [-12.93, -6.62, 15.91], [-15.63, -9.26, 16.08], [-4.48, -3.97, 16.08], [-1.44, -1.32, 16.25], [-2.87, -5.29, 17.52], [-11.49, -7.94, 17.52], [-14.36, -10.59, 17.52], [-11.49, -2.65, 17.52], [-4.31, -1.32, 18.78], [-12.75, -3.97, 18.95], [-13.1, -9.26, 18.95], [-4.31, -6.62, 19.13], [-11.49, -10.59, 20.39], [-2.87, -2.65, 20.39], [-11.49, -5.29, 20.39], [-14.36, -7.94, 20.39], [-12.93, -6.62, 21.65], [-15.63, -9.26, 21.82], [-4.48, -3.97, 21.82], [-1.48, -1.3, 21.96], [-14.27, -5.23, 23.29], [-11.61, -8.08, 23.23], [-8.58, -0.11, 23.1], [-11.53, -2.59, 23.19], [-4.41, -1.09, 24.63], [-12.8, -3.69, 24.76], [-13.23, -9.43, 24.61], [-4.17, -6.62, 24.79], [-16.7, -10.21, 25.91], [-2.95, -2.4, 26.17], [-5.39, -5.12, 26.04], [-14.74, -8.38, 26.05], [-12.86, -8.01, 27.44], [-4.24, -3.94, 27.52], [-6.48, -6.71, 45.84], [-8.02, -4.83, 46.4], [-6.75, -3.24, 45.5], [-6.93, -1.06, 46.03], [-9.85, -8.54, 44.5], [-10.61, -6.67, 45.38], [-9.37, -5.1, 44.88], [-10.51, -3.36, 44.8], [-13.42, -8.79, 44.42], [-6.86, -0.09, 44.22], [-13.47, -5.18, 43.78], [-12.09, -7.08, 43.69], [-8.41, -5.39, 43.06], [-7.05, -7.25, 43.09], [-7.8, -1.17, 42.69], [-6.75, -3.47, 42.68], [-10.09, -9.14, 41.64], [-11.34, -6.99, 41.56], [-9.83, -5.36, 41.24], [-10.54, -3.19, 41.24], [-4.51, -5.62, 40.61], [-5.43, -3.54, 40.42], [-12.77, -7.23, 40.06], [-13.86, -5.48, 39.91], [-8.27, -5.58, 39.6], [-10.31, -2.17, 39.45], [-8.3, -1.85, 39.13], [-7.12, -3.76, 38.87], [-11.82, -7.51, 38.25], [-10.47, -9.34, 38.23], [-11.2, -3.28, 37.93], [-10.18, -5.58, 37.9], [-4.96, -6.01, 36.87], [-6.21, -3.86, 36.78], [-13.31, -7.5, 36.46], [-14.03, -5.33, 36.45], [-8.0, -7.76, 35.83], [-8.91, -5.68, 35.63], [-7.63, -4.08, 35.27], [-8.72, -2.32, 35.13], [-11.76, -7.72, 34.81], [-13.8, -4.31, 34.66], [-11.78, -3.99, 34.34], [-10.6, -5.9, 34.08], [-6.69, -4.36, 33.46], [-5.28, -6.17, 33.49], [-3.18, -5.35, 33.11], [-13.82, -7.67, 33.31], [-8.53, -8.16, 32.09], [-9.7, -5.94, 31.98], [-8.21, -4.29, 31.7], [-8.81, -2.1, 31.65], [-11.48, -9.95, 30.96], [-12.31, -7.8, 31.15], [-11.18, -6.2, 30.54], [-12.2, -4.4, 30.34], [-6.53, -4.54, 30.22], [-8.51, -1.16, 29.82], [-6.55, -0.83, 29.35], [-5.46, -2.8, 28.99], [-10.11, -6.54, 28.74], [-9.4, -8.69, 28.3], [-9.53, -2.31, 28.42], [-8.3, -4.49, 28.34], [-9.36, -1.42, 45.84], [-16.63, -10.12, 46.4], [-15.37, -8.53, 45.5], [-4.06, -6.36, 46.03], [-12.73, -3.25, 44.5], [-1.99, -1.37, 45.38], [-6.5, -10.4, 44.88], [-7.64, -8.65, 44.8], [-4.8, -3.49, 44.42], [-3.98, -5.39, 44.22], [-10.6, -10.48, 43.78], [-3.47, -1.78, 43.69], [-11.28, -0.1, 43.06], [-9.92, -1.96, 43.09], [-4.92, -6.47, 42.69], [-15.37, -8.77, 42.68], [-12.96, -3.85, 41.64], [-2.73, -1.7, 41.56], [-1.21, -0.06, 41.24], [-7.67, -8.49, 41.24], [-7.39, -0.32, 40.61], [-14.04, -8.83, 40.42], [-4.15, -1.94, 40.06], [-5.24, -0.18, 39.91], [-11.15, -0.28, 39.6], [-7.44, -7.46, 39.45], [-5.42, -7.14, 39.13], [-15.73, -9.05, 38.87], [-3.2, -2.22, 38.25], [-13.34, -4.05, 38.23], [-8.32, -8.57, 37.93], [-1.57, -0.29, 37.9], [-7.83, -0.72, 36.87], [-14.83, -9.15, 36.78], [-4.69, -2.2, 36.46], [-5.41, -0.04, 36.45], [-10.87, -2.46, 35.83], [-0.29, -0.38, 35.63], [-16.25, -9.37, 35.27], [-5.85, -7.62, 35.13], [-3.14, -2.42, 34.81], [-10.92, -9.6, 34.66], [-8.91, -9.28, 34.34], [-1.98, -0.61, 34.08], [-15.31, -9.65, 33.46], [-8.16, -0.87, 33.47], [-6.04, -0.12, 33.11], [-5.07, -2.44, 33.13], [-11.25, -2.8, 32.09], [-1.11, -0.67, 31.9], [-5.23, -9.64, 31.6], [-6.08, -7.52, 31.8], [-2.85, -4.5, 30.98], [-3.83, -2.48, 30.8], [-2.55, -0.94, 30.39], [-9.35, -9.73, 30.24], [-15.12, -9.83, 29.96], [-5.66, -6.4, 30.12], [-3.7, -6.25, 29.79], [-13.8, -8.02, 29.46], [-1.65, -1.25, 28.5], [-12.18, -3.25, 28.41], [-6.65, -7.58, 28.64], [-5.77, -9.97, 28.73]], "largest_force_eV_per_A": 0.047}, "notes_on_the_results": {"known_limit": "Our DFT code often warns that a k-mesh, which is shifted off Γ, lacks the crystal's symmetry. For 107 bulk crystals with that warning, the HSE06 gaps were within 0.1 eV of VASP's. Its effect on the slabs is untested. ", "warnings": ["MgGeP₂'s bare levels, and so the dipole, are those of its partly filled plane, and may be far from a real surface's. So may the line-up, where the crystals hardly bond.", "The joined cell has rearranged, moving an atom of P in MgGeP₂ by 1.7 Å, and another search could end elsewhere.", "The crystals have begun to react or mix, and the values include that. These atoms have lost at least half of their shortest bonds to their own crystal, and are bonded to the other: 1 S of AgCu₂PS₄ (from Cu to Mg) and 1 S of AgCu₂PS₄ (from Cu to P)."]}, "run_times": ["structure search with the learned potential PET-MAD and D3 (240 atoms): 630 s on 16 vCPUs (AMD EPYC).", "r²SCAN+rVV10 potentials and edges of a bulk crystal in our DFT code, 2 runs (8 to 16 atoms): 5 to 9 s each on 16 vCPUs (AMD EPYC).", "HSE06 band edges of a bulk crystal in our DFT code, 2 runs (8 to 16 atoms): 10 to 15 s each on 16 vCPUs (AMD EPYC).", "r²SCAN+rVV10 relaxation of a slab in our DFT code, 5 runs (112 to 240 atoms): 159 to 1,114 s each on 16 vCPUs (Intel Xeon).", "r²SCAN+rVV10 single point of a slab in our DFT code, 5 runs (112 to 240 atoms): 71 to 692 s each on 16 vCPUs (Intel Xeon)."]}